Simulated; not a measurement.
{"material": "Pbca PdSe₂(001) on I4/mmm BaO₂(001)", "family": "junctions of semiconductors and insulators", "design": {"substrate": "BaO2", "film": "PdSe2", "fit": 1}, "method": "One abrupt interface between two stoichiometric slabs in vacuum, at 0 K, with the film strained to the substrate. Indices are on the axes of each space group's standard setting. Each crystal was relaxed beforehand in r²SCAN+rVV10 in VASP. The learned potential PET-MAD ranked its faces and endings, and with D3 chose the arrangement, and but for magnetic metals and some other magnets set the film's thinning and inner displacements and each slab's far face, which DFT holds as they are. r²SCAN+rVV10 in our DFT code (PAW, 480 eV, dipole correction) relaxed up to 6 Å on each side of the interface, and the same atoms of each slab alone, for up to three pairs of endings. The values are those of the pair with the highest work of separation less the cost of its two cuts, which is the potential's less what the bare slabs gain in DFT. Band edges are those of the unstrained bulk crystals in HSE06, plus any spin–orbit shift, lined up by the atoms' potentials in each slab's middle, and followed to the interface along any field there. The spin–orbit shifts of PdSe₂ are HSE06's own, on that build. They're how far the whole zone's edges move, against the mean potential, when the coupling is turned on. The spin–orbit shifts of BaO₂ are from r²SCAN in VASP.", "check_against_measurements": {"summary": "The valence offsets were compared with published measurements on 103 pairs, whatever face was measured, and the conduction offsets on 40, many of them derived from measured gaps. They were 0.91 and 0.93 eV off (root mean square). Half of the valence offsets were within 0.38 eV, but 19 missed by over 1 eV, and the worst by 3.9 eV. Sorted afterwards, those with a face that is said to be made neutral by a partly filled plane, or with a warning of a field, did no better than predicting no change, and those with a gap of over 6 eV were about 1.2 eV off. The work and the dipole are unchecked. About a fifth of the library was added after this comparison: most of its magnets, ordered alloys and semimetals, every crystal of over 24 atoms, and those with Pr, Nd or a noble gas.", "properties": {"valence offset": {"bar": "missed, with a mean error in a change of 0.92 eV, against a bar of 0.35 and 1.76 for predicting no change", "least_change_taken_as_resolved": "0.95 eV"}, "conduction offset": {"bar": "missed, with a mean error in a change of 0.70 eV, against a bar of 0.35 and 1.42 for predicting no change", "least_change_taken_as_resolved": "0.95 eV"}}}, "known_limit": "Our DFT code often warns that a k-mesh, which is shifted off Γ, lacks the crystal's symmetry. For 107 bulk crystals with that warning, the HSE06 gaps were within 0.1 eV of VASP's. Its effect on the slabs is untested.", "warnings": ["Nothing tests how far the two crystals would react in time, or whether this interface could be grown. Other faces, endings or oxygen contents can give very different values."], "caution": "Some of these results are doubtful; see the notes after them.", "substrate": {"formula": "BaO2", "space_group": "I4/mmm", "lattice_lengths_A": [3.79, 3.79, 6.813], "face": "(001)", "cells_in_the_ending": 1, "outer_planes_before_relaxing": "O, Ba at 0.7 Å, O at 1.5 Å", "on_the_relaxed_bare_face": "each element's outermost atom lies at a depth of 0.0 Å for O and 0.8 Å for Ba", "hse06_gap_eV": 3.86, "r2scan_rvv10_gap_without_spin_orbit_coupling_eV": 2.68, "spin_orbit_coupling_included": true, "bare_ionisation_energy_eV": 5.54, "bare_electron_affinity_eV": 1.68}, "film": {"formula": "PdSe2", "space_group": "Pbca", "lattice_lengths_A": [5.777, 5.901, 7.745], "face": "(001)", "cells_in_the_ending": 1, "outer_planes_before_relaxing": "Se₂, Pd₂ at 0.7 Å, Se₂ at 1.4 Å", "on_the_relaxed_bare_face": "each element's outermost atom lies at a depth of 0.0 Å for Se and 0.7 Å for Pd", "note": "The lattice lengths are the unstrained crystal's, and the bare levels the strained film's.", "hse06_gap_eV": 0.6, "r2scan_rvv10_gap_without_spin_orbit_coupling_eV": 0.07, "spin_orbit_coupling_included": true, "bare_ionisation_energy_eV": 5.18, "bare_electron_affinity_eV": 4.58}, "fit": "2 cells of PdSe₂(001) on 5 of BaO₂(001), with [1-10] along [120], in 71.8 Å² and 162 atoms; the film is strained by +3.7% and +1.6% in the plane and −4.8% along its normal", "values": {"valence_offset_eV": 0.95, "conduction_offset_eV": -2.31, "work_of_separation_J_per_m2": 0.4, "shortest_distance_across_A": 2.92, "interface_dipole_eV": 0.59, "alignment": "straddling (type I), with the lower conduction edge in PdSe₂ and the higher valence edge in PdSe₂"}, "standard_errors": {}, "definitions": {"valence_offset_eV": "The film's valence edge less the substrate's.", "conduction_offset_eV": "The film's conduction edge less the substrate's.", "work_of_separation_J_per_m2": "The energy to part the interface into two relaxed slabs, with the film still strained.", "shortest_distance_across_A": "The shortest distance between an atom of the substrate and one of the film.", "interface_dipole_eV": "How far joining raises the film's levels against the substrate's, from where a common vacuum level puts them."}, "search": ["the learned potential PET-MAD, with D3's dispersion, relaxed 32 placings, and has a work of separation of 0.41 J/m² for this one", "BaO₂ ends, before relaxing and in one cell of its face, in O, Ba at 0.7 Å, O at 1.5 Å", "PdSe₂ ends, before relaxing and in one cell of its face, in Se₂, Pd₂ at 0.7 Å, Se₂ at 1.4 Å"], "other_endings": [], "bonding": "shortest distance across 2.92 Å (Se–O, the film's atom first); contacts within 1.17 times their covalent radii and 0.7 Å of both atoms' shortest: Se–Ba 7.0 per nm² at 3.55–3.76 Å, Pd–Ba 1.4 per nm² at 3.93 Å", "structure": {"cell_A": [[3.79, 7.581, 0.0], [-7.581, 3.79, 0.0], [0.0, 0.0, 56.0]], "symbols": "O Ba O O Ba O O Ba O O Ba O O Ba O O Ba O O Ba O O Ba O O Ba O O Ba O O Ba O O Ba O O Ba O O Ba O O Ba O O Ba O O Ba O O Ba O O Ba O O Ba O O Ba O O Ba O O Ba O O Ba O O Ba O O Ba O O Ba O O Ba O O Ba O O Ba O Se Se Pd Pd Se Se Se Se Pd Pd Se Se Se Se Pd Pd Se Se Se Se Pd Pd Se Se Se Se Pd Pd Se Se Se Se Pd Pd Se Se Se Se Pd Pd Se Se Se Se Pd Pd Se Se Se Se Pd Pd Se Se Se Se Pd Pd Se Se Se Se Pd Pd Se Se Se Se Pd Pd Se Se", "substrate_atoms": 90, "positions_from_the_learned_potential_A": [[-0.0, 7.57, 7.61], [-1.9, 5.67, 8.37], [-3.8, 3.78, 9.1], [-1.9, 5.69, 11.01], [-3.79, 3.78, 11.75], [-1.9, 5.69, 12.49], [-0.0, 7.58, 14.4], [-1.9, 5.69, 15.15], [-3.79, 3.79, 15.89], [-1.9, 5.69, 17.81], [-3.79, 3.79, 18.55], [-1.9, 5.69, 19.3], [-0.0, 7.58, 21.22], [-1.89, 5.68, 21.97], [-3.8, 3.79, 22.69], [-1.89, 5.66, 24.56], [-3.8, 3.78, 25.39], [-1.89, 5.65, 26.04], [-3.79, 3.78, 7.61], [-1.9, 9.46, 8.37], [-3.8, 7.57, 9.1], [-1.9, 9.48, 11.01], [-3.79, 7.57, 11.75], [-1.9, 9.48, 12.49], [-3.79, 3.79, 14.4], [-1.9, 9.48, 15.15], [-3.79, 7.58, 15.89], [-1.9, 9.48, 17.81], [-3.79, 7.58, 18.55], [-1.9, 9.48, 19.3], [-3.79, 3.79, 21.22], [-1.9, 9.47, 21.97], [-3.79, 7.58, 22.7], [-1.91, 9.47, 24.58], [-3.79, 7.58, 25.39], [-1.92, 9.48, 26.06], [-3.79, 7.57, 7.61], [-5.69, 5.67, 8.37], [3.78, 7.57, 9.1], [-5.69, 5.69, 11.01], [3.79, 7.57, 11.75], [-5.69, 5.69, 12.49], [-3.79, 7.58, 14.4], [-5.69, 5.69, 15.15], [-7.58, 3.79, 15.89], [-5.69, 5.69, 17.81], [0.0, 0.0, 18.55], [-5.69, 5.69, 19.3], [-3.79, 7.58, 21.22], [-5.68, 5.68, 21.98], [-7.57, 3.8, 22.69], [-5.68, 5.71, 24.6], [-0.0, 0.01, 25.38], [-5.66, 5.67, 26.08], [-3.79, 11.36, 7.61], [1.89, 5.67, 8.37], [-0.01, 3.78, 9.1], [1.89, 5.69, 11.01], [-0.0, 3.78, 11.75], [1.9, 5.69, 12.49], [3.79, 7.58, 14.4], [1.9, 5.69, 15.15], [0.0, 3.79, 15.89], [1.9, 5.69, 17.81], [0.0, 3.79, 18.55], [1.9, 5.69, 19.3], [3.79, 7.58, 21.22], [1.89, 5.68, 21.98], [0.01, 3.79, 22.69], [1.89, 5.72, 24.57], [0.0, 3.79, 25.38], [1.9, 5.73, 26.05], [-0.0, 3.78, 7.61], [-1.9, 1.88, 8.37], [-0.01, 7.57, 9.1], [-1.9, 1.9, 11.01], [-0.0, 7.57, 11.75], [-1.9, 1.9, 12.49], [-0.0, 3.79, 14.4], [-1.9, 1.9, 15.15], [0.0, 7.58, 15.89], [-1.9, 1.9, 17.81], [0.0, 7.58, 18.55], [-1.9, 1.9, 19.3], [-0.0, 3.79, 21.22], [-1.9, 1.89, 21.97], [-0.0, 7.59, 22.69], [-1.87, 1.9, 24.55], [-0.01, 7.57, 25.39], [-1.92, 1.91, 26.03], [-3.38, 9.96, 48.39], [0.85, 6.74, 48.39], [-1.51, 6.66, 47.66], [-3.42, 2.92, 47.66], [-1.58, 9.09, 47.07], [1.77, 8.51, 47.07], [-0.57, 6.27, 44.68], [2.78, 5.7, 44.68], [-2.41, 9.55, 44.03], [1.38, 7.66, 44.04], [-0.46, 1.45, 43.37], [-3.81, 2.03, 43.37], [-3.3, 9.97, 41.02], [0.93, 6.76, 41.02], [-1.46, 6.71, 40.35], [-3.36, 2.91, 40.35], [-1.51, 9.12, 39.68], [1.83, 8.54, 39.69], [-0.57, 6.28, 37.34], [2.78, 5.71, 37.33], [-2.41, 9.55, 36.66], [1.38, 7.66, 36.67], [-0.46, 1.45, 36.0], [-3.81, 2.03, 36.0], [-3.3, 9.97, 33.65], [0.93, 6.76, 33.64], [-1.46, 6.71, 32.98], [-3.36, 2.91, 32.98], [-1.51, 9.11, 32.33], [1.83, 8.54, 32.32], [-0.54, 6.26, 29.87], [2.75, 5.72, 29.94], [-2.42, 9.57, 29.39], [1.38, 7.68, 29.27], [-0.44, 1.43, 28.61], [-3.85, 2.05, 28.65], [-1.48, 4.27, 48.39], [-4.83, 4.85, 48.39], [0.38, 0.98, 47.66], [2.27, 4.81, 47.66], [0.32, 3.41, 47.07], [-3.92, 6.62, 47.07], [-6.26, 4.38, 44.68], [-2.91, 3.8, 44.68], [-0.52, 3.87, 44.03], [-4.31, 5.76, 44.04], [-2.36, 7.14, 43.37], [1.87, 3.92, 43.37], [-1.41, 4.29, 41.02], [-4.75, 4.87, 41.02], [0.43, 1.02, 40.35], [2.33, 4.81, 40.35], [0.38, 3.43, 39.68], [-3.85, 6.65, 39.69], [-6.26, 4.39, 37.34], [-2.91, 3.81, 37.33], [-0.52, 3.87, 36.66], [-4.31, 5.76, 36.67], [-2.36, 7.14, 36.0], [1.87, 3.92, 36.0], [-1.41, 4.29, 33.65], [-4.75, 4.87, 33.64], [0.43, 1.02, 32.98], [2.33, 4.81, 32.98], [0.38, 3.43, 32.32], [-3.85, 6.64, 32.33], [-6.25, 4.4, 29.98], [-2.86, 3.81, 29.92], [-0.48, 3.85, 29.25], [-4.28, 5.77, 29.36], [-2.39, 7.2, 28.7], [1.91, 3.9, 28.63]], "relaxed_positions_A": [[-0.0, 7.57, 7.61], [-1.9, 5.67, 8.37], [-3.8, 3.78, 9.1], [-1.9, 5.69, 11.01], [-3.79, 3.78, 11.75], [-1.9, 5.69, 12.49], [0.0, 7.58, 14.4], [-1.9, 5.69, 15.15], [-3.79, 3.79, 15.89], [-1.9, 5.69, 17.81], [-3.79, 3.79, 18.55], [-1.9, 5.69, 19.3], [0.0, 7.58, 21.22], [-1.9, 5.68, 21.95], [-3.8, 3.78, 22.7], [-1.9, 5.64, 24.59], [-3.8, 3.78, 25.37], [-1.9, 5.66, 26.07], [-3.79, 3.78, 7.61], [-1.9, 9.46, 8.37], [-3.8, 7.57, 9.1], [-1.9, 9.48, 11.01], [-3.79, 7.57, 11.75], [-1.9, 9.48, 12.49], [-3.79, 3.79, 14.4], [-1.9, 9.48, 15.15], [-3.79, 7.58, 15.89], [-1.9, 9.48, 17.81], [-3.79, 7.58, 18.55], [-1.9, 9.48, 19.3], [-3.79, 3.79, 21.22], [-1.9, 9.47, 21.95], [-3.79, 7.58, 22.7], [-1.91, 9.46, 24.63], [-3.8, 7.57, 25.33], [-1.92, 9.45, 26.12], [-3.79, 7.57, 7.61], [-5.69, 5.67, 8.37], [3.78, 7.57, 9.1], [-5.69, 5.69, 11.01], [3.79, 7.57, 11.75], [-5.69, 5.69, 12.49], [-3.79, 7.58, 14.4], [-5.69, 5.69, 15.15], [-7.58, 3.79, 15.89], [-5.69, 5.69, 17.81], [0.0, 0.0, 18.55], [-5.69, 5.69, 19.3], [-3.79, 7.58, 21.22], [-5.69, 5.68, 21.96], [-7.58, 3.79, 22.7], [-5.69, 5.69, 24.64], [-0.0, -0.01, 25.35], [-5.68, 5.67, 26.13], [-3.79, 11.36, 7.61], [1.89, 5.67, 8.37], [-0.01, 3.78, 9.1], [1.89, 5.69, 11.01], [-0.0, 3.78, 11.75], [1.9, 5.69, 12.49], [3.79, 7.58, 14.4], [1.9, 5.69, 15.15], [0.0, 3.79, 15.89], [1.9, 5.69, 17.81], [0.0, 3.79, 18.55], [1.9, 5.69, 19.3], [3.79, 7.58, 21.22], [1.89, 5.69, 21.95], [0.01, 3.78, 22.7], [1.88, 5.7, 24.59], [-0.01, 3.79, 25.35], [1.89, 5.71, 26.08], [-0.0, 3.78, 7.61], [-1.9, 1.88, 8.37], [-0.01, 7.57, 9.1], [-1.9, 1.9, 11.01], [-0.0, 7.57, 11.75], [-1.9, 1.9, 12.49], [0.0, 3.79, 14.4], [-1.9, 1.9, 15.15], [0.0, 7.58, 15.89], [-1.9, 1.9, 17.81], [0.0, 7.58, 18.55], [-1.9, 1.9, 19.3], [0.0, 3.79, 21.22], [-1.9, 1.9, 21.95], [-0.01, 7.58, 22.7], [-1.88, 1.9, 24.61], [-0.02, 7.55, 25.34], [-1.95, 1.88, 26.09], [-3.36, 9.99, 48.32], [0.87, 6.77, 48.32], [-1.5, 6.69, 47.59], [-3.41, 2.95, 47.59], [-1.57, 9.12, 47.0], [1.78, 8.54, 47.0], [-0.56, 6.3, 44.61], [2.79, 5.72, 44.61], [-2.4, 9.58, 43.96], [1.39, 7.69, 43.97], [-0.45, 1.48, 43.29], [-3.8, 2.06, 43.3], [-3.29, 10.0, 40.95], [0.95, 6.79, 40.94], [-1.45, 6.73, 40.28], [-3.34, 2.94, 40.28], [-1.5, 9.15, 39.61], [1.84, 8.57, 39.61], [-0.56, 6.31, 37.26], [2.79, 5.73, 37.26], [-2.4, 9.58, 36.59], [1.39, 7.69, 36.59], [-0.45, 1.48, 35.92], [-3.8, 2.06, 35.93], [-3.29, 10.0, 33.57], [0.95, 6.79, 33.57], [-1.45, 6.73, 32.91], [-3.34, 2.94, 32.91], [-1.5, 9.14, 32.24], [1.85, 8.56, 32.24], [-0.51, 6.28, 29.86], [2.79, 5.74, 29.89], [-2.38, 9.58, 29.37], [1.4, 7.71, 29.25], [-0.43, 1.47, 28.55], [-3.82, 2.07, 28.61], [-1.47, 4.3, 48.32], [-4.82, 4.87, 48.32], [0.4, 1.0, 47.59], [2.28, 4.84, 47.59], [0.33, 3.43, 47.0], [-3.9, 6.65, 47.0], [-6.25, 4.4, 44.61], [-2.89, 3.83, 44.61], [-0.51, 3.9, 43.96], [-4.29, 5.79, 43.97], [-2.35, 7.17, 43.29], [1.89, 3.95, 43.3], [-1.39, 4.32, 40.95], [-4.74, 4.9, 40.94], [0.45, 1.05, 40.28], [2.34, 4.84, 40.28], [0.4, 3.46, 39.61], [-3.84, 6.68, 39.61], [-6.24, 4.42, 37.26], [-2.9, 3.84, 37.26], [-0.51, 3.9, 36.59], [-4.29, 5.79, 36.59], [-2.35, 7.17, 35.92], [1.89, 3.95, 35.93], [-1.39, 4.32, 33.57], [-4.74, 4.9, 33.57], [0.45, 1.05, 32.91], [2.34, 4.84, 32.91], [0.4, 3.45, 32.24], [-3.83, 6.67, 32.25], [-6.23, 4.42, 29.95], [-2.84, 3.84, 29.92], [-0.46, 3.87, 29.25], [-4.27, 5.8, 29.35], [-2.36, 7.21, 28.66], [1.92, 3.91, 28.58]], "largest_force_eV_per_A": 0.057}, "notes_on_the_results": {"warnings": ["Alone, the slab of PdSe₂ has states deep in its gap, as a face that isn't fully reconstructed does. Its bare levels, the dipole and the work may therefore be far from a real surface's, and so may the line-up where the crystals hardly bond.", "The joined cell has next to no gap in r²SCAN, so the offsets depend on how the states there are filled.", "The comparison with measurements had no search of the whole zone, and took every spin–orbit shift from r²SCAN, so it doesn't test how the edges of PdSe₂ are found here."]}, "run_times": ["structure search with the learned potential PET-MAD and D3 (162 atoms): 344 s on 16 vCPUs (AMD EPYC).", "r²SCAN+rVV10 potentials and edges of a bulk crystal in our DFT code, 2 runs (3 to 12 atoms): 4 to 7 s each on 16 vCPUs (AMD EPYC, Intel Xeon).", "HSE06 band edges of a bulk crystal in our DFT code, 2 runs (3 to 12 atoms): 8 to 19 s each on 16 vCPUs (AMD EPYC).", "r²SCAN+rVV10 relaxation of a slab in our DFT code, 3 runs (72 to 162 atoms): 34 to 660 s each on 16 vCPUs (AMD EPYC, Intel Xeon).", "r²SCAN+rVV10 single point of a slab in our DFT code, 3 runs (72 to 162 atoms): 50 to 409 s each on 16 vCPUs (AMD EPYC, Intel Xeon).", "HSE06 band edges of BaO₂, at listed points and over the zone, in our DFT code (3 atoms): 9 s on 16 vCPUs (AMD EPYC).", "HSE06 band edges of PdSe₂, at listed points and over the zone, in our DFT code (12 atoms): 21 s on 16 vCPUs (AMD EPYC).", "HSE06 band edges of PdSe₂ over the zone, without and with spin–orbit coupling, each started from r²SCAN, in our DFT code (12 atoms): 339 s on 16 vCPUs (Intel Xeon)."]}